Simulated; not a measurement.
{"formula": "Sc2HfPt3", "space_group": "Immm", "property": "orbital make-up of the electronic states", "method": {"name": "r²SCAN, with Löwdin's projections of the states", "program": "our DFT code", "known_error": "In our tests on 61 crystals, our DFT code and VASP agreed within 0.05 eV on a centre and 1 point on a share nine times in ten, but another choice of orbitals often changes a share by 10 to 60% of itself, and typically moves a centre by 0.1 eV, or by 0.3 for an early metal's d and 0.7 for a metal's p."}, "notes": ["Our DFT code projects the states on free atoms' orbitals, made orthogonal by Löwdin's method, and our own script averages over energy, so counts and shares are approximate.", "A shell's centre is the mean energy of the middle 80% of its filled states, over all its element's atoms, and its marks are the means around their 10% and 90% points. Its count includes its share of the bonds, so a formally empty shell has one too.", "Energies are from the Fermi level, and states are counted down to −12 eV, or −17 for Sc 3d and Hf 5d. A shell may have gaps between its marks, so its centre is a mean and needn't be a level. Weight in a distant band can pull a mark far out, and the centre too.", "Densities of states are of both spins, and are converged to about 5%, except beside narrow peaks and in dips. Those at the Fermi level are averaged over about 0.1 eV, so beside a steep edge they take in its tail.", "The rest of the states lies in shells that aren't named, such as most elements' outer s, or in no orbital, as between the atoms. Most metals' empty p shells aren't projected on, so their neighbours' counts and shares take in part of that weight.", "The d shell of Sc is wide enough to take in part of the neighbours' states, so its weight in the filled states and at the Fermi level can be too high.", "These states are calculated without spin–orbit coupling, which would split Hf 5d and Pt 5d."], "values": {"filled_shells": {"Sc 3d": {"electrons_per_atom": 1.7, "centre_eV": -2.35, "lower_mark_eV": -4.9, "upper_mark_eV": -0.3}, "Hf 5d": {"electrons_per_atom": 3.0, "centre_eV": -3.53, "lower_mark_eV": -5.7, "upper_mark_eV": -0.4}, "Pt 5d": {"electrons_per_atom": 8.9, "centre_eV": -3.82, "lower_mark_eV": -5.2, "upper_mark_eV": -2.3}}, "states_at_the_fermi_level_per_eV_per_atom": 0.51, "mean_states_per_eV_per_atom_in_ranges_from_the_fermi_level": {"−1.5 to 0 eV": 0.44, "−0.3 to 0 eV": 0.58, "0 to 0.3 eV": 0.38, "0 to 1.5 eV": 0.6}, "shares_at_the_fermi_level_percent": {"Sc 3d": 41, "Hf 5d": 16, "Pt 5d": 10, "the rest": 33}, "states_at_the_fermi_level_per_eV_per_atom_of_its_element": {"Sc 3d": 0.62, "Hf 5d": 0.5, "Pt 5d": 0.1}}, "structure": {"cell": {"a": 3.41, "b": 4.336, "c": 15.084}, "sites": [["Sc", "4i", 0, 0, 0.3226], ["Hf", "2b", 0, 0.5, 0.5], ["Pt", "2d", 0.5, 0, 0.5], ["Pt", "4i", 0, 0, 0.1407]], "relaxed_in": "r²SCAN", "starting_structure": "a guess, made by putting other elements into another crystal's structure, and relaxing or resizing it with learned potentials"}, "ground_state": {"method": "r²SCAN", "program": "our DFT code", "energy_above_hull_meV_per_atom": 9, "magnetic_order": "none"}, "notes_on_the_results": {"notes": ["Within 1.5 eV of the Fermi level the density of states, per eV and atom and averaged over about 0.1 eV, is highest (1.47) at the upper end of that range. Within 1.5 eV of the Fermi level it is lowest (0.20) at −1.35 eV.", "The remaining notes are on the crystal's structure and ground state.", "Spin–orbit coupling takes the ground state's density of states at the Fermi level from 0.51 to 0.40 per eV per atom."]}, "run_times": {"this_property": ["Our DFT code, r²SCAN single point with density of states (6 atoms, 11×11×11 k-mesh, 20×20×20 k-mesh for the density of states): 50 s on 16 vCPUs (AMD EPYC)."]}}